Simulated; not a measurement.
{"material": "P6₃/mmc WS₂(0001) on P6₃/mmc GaSe(0001)", "family": "junctions of semiconductors and insulators", "design": {"substrate": "GaSe P6_3/mmc", "film": "WS2", "fit": 1}, "method": "One abrupt interface between two stoichiometric slabs in vacuum, at 0 K, with the film strained to the substrate. Indices are on the axes of each space group's standard setting. Each crystal was relaxed beforehand in r²SCAN+rVV10 in VASP. The learned potential PET-MAD ranked its faces and endings, and with D3 chose the arrangement, and but for magnetic metals and some other magnets set the film's thinning and inner displacements and each slab's far face, which DFT holds as they are. r²SCAN+rVV10 in our DFT code (PAW, 480 eV, dipole correction) relaxed up to 6 Å on each side of the interface, and the same atoms of each slab alone, for up to three pairs of endings. The values are those of the pair with the highest work of separation less the cost of its two cuts, which is the potential's less what the bare slabs gain in DFT. Band edges are those of the unstrained bulk crystals in HSE06, plus any spin–orbit shift from r²SCAN in VASP, lined up by the atoms' potentials in each slab's middle, and followed to the interface along any field there.", "check_against_measurements": {"summary": "The valence offsets were compared with published measurements on 103 pairs, whatever face was measured, and the conduction offsets on 40, many of them derived from measured gaps. They were 0.91 and 0.93 eV off (root mean square). Half of the valence offsets were within 0.38 eV, but 19 missed by over 1 eV, and the worst by 3.9 eV. Sorted afterwards, those with a face that is said to be made neutral by a partly filled plane, or with a warning of a field, did no better than predicting no change, and those with a gap of over 6 eV were about 1.2 eV off. The work and the dipole are unchecked. About a fifth of the library was added after this comparison: most of its magnets, ordered alloys and semimetals, every crystal of over 24 atoms, and those with Pr, Nd or a noble gas.", "properties": {"valence offset": {"bar": "missed, with a mean error in a change of 0.92 eV, against a bar of 0.35 and 1.76 for predicting no change", "least_change_taken_as_resolved": "0.95 eV"}, "conduction offset": {"bar": "missed, with a mean error in a change of 0.70 eV, against a bar of 0.35 and 1.42 for predicting no change", "least_change_taken_as_resolved": "0.95 eV"}}}, "warnings": ["Nothing tests how far the two crystals would react in time, or whether this interface could be grown. Other faces, endings or oxygen contents can give very different values."], "substrate": {"formula": "GaSe", "space_group": "P6_3/mmc", "lattice_lengths_A": [3.757, 3.757, 16.024], "face": "(0001)", "cells_in_the_ending": 1, "outer_planes_before_relaxing": "Se, Ga at 1.2 Å", "on_the_relaxed_bare_face": "each element's outermost atom lies at a depth of 0.0 Å for Se and 1.2 Å for Ga", "hse06_gap_eV": 1.79, "r2scan_rvv10_gap_without_spin_orbit_coupling_eV": 1.41, "spin_orbit_coupling_included": true, "bare_ionisation_energy_eV": 5.44, "bare_electron_affinity_eV": 3.64}, "film": {"formula": "WS2", "space_group": "P6_3/mmc", "lattice_lengths_A": [3.167, 3.167, 12.419], "face": "(0001)", "cells_in_the_ending": 1, "outer_planes_before_relaxing": "S, W at 1.6 Å", "on_the_relaxed_bare_face": "each element's outermost atom lies at a depth of 0.0 Å for S and 1.5 Å for W", "note": "The lattice lengths are the unstrained crystal's, and the bare levels the strained film's.", "hse06_gap_eV": 1.5, "r2scan_rvv10_gap_without_spin_orbit_coupling_eV": 1.11, "spin_orbit_coupling_included": true, "bare_ionisation_energy_eV": 5.6, "bare_electron_affinity_eV": 4.1}, "fit": "4 cells of WS₂(0001) on 3 of GaSe(0001), with [2-1-10] along [1-100], in 36.7 Å² and 84 atoms; the film is strained by +2.7% and +2.7% in the plane and −0.8% along its normal", "values": {"valence_offset_eV": -0.12, "conduction_offset_eV": -0.41, "work_of_separation_J_per_m2": 0.25, "shortest_distance_across_A": 3.52, "interface_dipole_eV": 0.05, "alignment": "between types I and II, as the two valence edges are nearly level"}, "standard_errors": {}, "definitions": {"valence_offset_eV": "The film's valence edge less the substrate's.", "conduction_offset_eV": "The film's conduction edge less the substrate's.", "work_of_separation_J_per_m2": "The energy to part the interface into two relaxed slabs, with the film still strained.", "shortest_distance_across_A": "The shortest distance between an atom of the substrate and one of the film.", "interface_dipole_eV": "How far joining raises the film's levels against the substrate's, from where a common vacuum level puts them."}, "search": ["the learned potential PET-MAD, with D3's dispersion, relaxed 32 placings, and has a work of separation of 0.30 J/m² for this one", "GaSe ends, before relaxing and in one cell of its face, in Se, Ga at 1.2 Å", "WS₂ ends, before relaxing and in one cell of its face, in S, W at 1.6 Å"], "other_endings": [], "bonding": "shortest distance across 3.52 Å (S–Se, the film's atom first); contacts within 1.17 times their covalent radii and 0.7 Å of both atoms' shortest: none", "structure": {"cell_A": [[0.0, 6.508, 0.0], [-5.636, -3.254, 0.0], [0.0, 0.0, 60.48]], "symbols": "Se Ga Ga Se Se Ga Ga Se Se Ga Ga Se Se Ga Ga Se Se Ga Ga Se Se Ga Ga Se Se Ga Ga Se Se Ga Ga Se Se Ga Ga Se S W S S W S S W S S W S S W S S W S S W S S W S S W S S W S S W S S W S S W S S W S S W S S W S", "substrate_atoms": 36, "positions_from_the_learned_potential_A": [[-3.76, 2.17, 7.42], [-1.88, 1.09, 8.58], [-1.88, 1.08, 11.02], [-3.76, 2.17, 12.18], [-1.88, 1.08, 15.44], [-3.76, 2.17, 16.6], [-3.76, 2.17, 19.04], [-1.88, 1.08, 20.2], [-3.76, 2.17, 23.46], [-1.88, 1.09, 24.62], [-1.88, 1.08, 27.05], [-3.76, 2.17, 28.21], [-0.0, 2.17, 7.42], [-3.76, -2.17, 8.58], [-3.76, 4.34, 11.02], [0.0, 2.17, 12.18], [-3.76, -2.17, 15.44], [0.0, 2.17, 16.6], [0.0, 2.17, 19.04], [-3.76, -2.17, 20.2], [0.0, 2.17, 23.46], [-3.76, 4.34, 24.62], [-3.76, 4.34, 27.06], [-0.0, 2.16, 28.21], [-1.88, -1.08, 7.42], [-0.0, 4.34, 8.58], [-5.64, 1.08, 11.02], [-1.88, 5.42, 12.18], [0.0, 4.34, 15.44], [-1.88, 5.42, 16.6], [-1.88, 5.42, 19.04], [0.0, 4.34, 20.2], [-1.88, 5.42, 23.46], [-5.64, 1.08, 24.62], [-5.63, 1.08, 27.06], [-1.87, 5.42, 28.2], [-1.72, 0.07, 53.06], [-2.66, 1.7, 51.52], [-1.72, 0.08, 49.98], [-2.66, 1.7, 46.93], [-1.72, 0.07, 45.39], [-2.66, 1.7, 43.85], [-1.72, 0.08, 40.76], [-2.66, 1.7, 39.22], [-1.72, 0.08, 37.68], [-2.65, 1.71, 34.63], [-1.72, 0.08, 33.09], [-2.65, 1.7, 31.55], [-1.72, 3.33, 53.06], [-2.66, 4.95, 51.52], [-1.72, 3.33, 49.98], [-2.66, 4.95, 46.93], [-1.72, 3.32, 45.39], [-2.66, 4.95, 43.85], [-1.72, 3.33, 40.76], [-2.66, 4.96, 39.22], [-1.72, 3.33, 37.68], [-2.66, 4.96, 34.63], [-1.72, 3.33, 33.09], [-2.67, 4.96, 31.56], [-4.54, -1.55, 53.06], [-5.48, 0.07, 51.52], [-4.54, -1.55, 49.98], [-5.48, 0.07, 46.93], [-4.54, -1.56, 45.39], [-5.48, 0.07, 43.85], [-4.54, -1.55, 40.76], [-5.47, 0.08, 39.22], [-4.54, -1.55, 37.68], [-5.47, 0.08, 34.63], [-4.54, -1.55, 33.09], [-5.47, 0.09, 31.55], [-4.54, 1.7, 53.06], [-5.48, 3.33, 51.52], [-4.54, 1.7, 49.98], [-5.48, 3.32, 46.93], [-4.54, 1.7, 45.39], [-5.48, 3.32, 43.85], [-4.54, 1.7, 40.76], [-5.47, 3.33, 39.22], [-4.54, 1.7, 37.68], [-5.47, 3.33, 34.63], [-4.53, 1.71, 33.09], [-5.47, 3.33, 31.55]], "relaxed_positions_A": [[-3.76, 2.17, 7.42], [-1.88, 1.09, 8.58], [-1.88, 1.08, 11.02], [-3.76, 2.17, 12.18], [-1.88, 1.08, 15.44], [-3.76, 2.17, 16.6], [-3.76, 2.17, 19.04], [-1.88, 1.08, 20.2], [-3.76, 2.17, 23.46], [-1.88, 1.09, 24.61], [-1.88, 1.09, 27.04], [-3.76, 2.17, 28.19], [-0.0, 2.17, 7.42], [-3.76, -2.17, 8.58], [-3.76, 4.34, 11.02], [0.0, 2.17, 12.18], [-3.76, -2.17, 15.44], [0.0, 2.17, 16.6], [0.0, 2.17, 19.04], [-3.76, -2.17, 20.2], [0.0, 2.17, 23.46], [-3.76, 4.34, 24.61], [-3.76, 4.34, 27.04], [-0.0, 2.16, 28.19], [-1.88, -1.08, 7.42], [-0.0, 4.34, 8.58], [-5.64, 1.08, 11.02], [-1.88, 5.42, 12.18], [0.0, 4.34, 15.44], [-1.88, 5.42, 16.6], [-1.88, 5.42, 19.04], [0.0, 4.34, 20.2], [-1.88, 5.42, 23.46], [-5.64, 1.08, 24.61], [-5.63, 1.08, 27.04], [-1.87, 5.43, 28.18], [-1.72, 0.08, 53.13], [-2.66, 1.7, 51.59], [-1.72, 0.08, 50.05], [-2.66, 1.7, 47.0], [-1.72, 0.07, 45.46], [-2.66, 1.7, 43.92], [-1.72, 0.08, 40.83], [-2.66, 1.71, 39.29], [-1.72, 0.08, 37.75], [-2.65, 1.7, 34.65], [-1.71, 0.07, 33.12], [-2.64, 1.7, 31.58], [-1.72, 3.33, 53.13], [-2.66, 4.96, 51.59], [-1.72, 3.33, 50.05], [-2.66, 4.95, 47.0], [-1.72, 3.33, 45.46], [-2.66, 4.95, 43.92], [-1.72, 3.33, 40.83], [-2.66, 4.96, 39.29], [-1.72, 3.34, 37.75], [-2.66, 4.96, 34.65], [-1.71, 3.33, 33.12], [-2.66, 4.95, 31.59], [-4.54, -1.55, 53.13], [-5.48, 0.08, 51.59], [-4.54, -1.55, 50.05], [-5.48, 0.07, 47.0], [-4.54, -1.55, 45.46], [-5.48, 0.07, 43.92], [-4.54, -1.55, 40.83], [-5.47, 0.08, 39.29], [-4.54, -1.55, 37.75], [-5.47, 0.08, 34.65], [-4.54, -1.55, 33.12], [-5.47, 0.09, 31.58], [-4.54, 1.7, 53.13], [-5.48, 3.33, 51.59], [-4.54, 1.71, 50.05], [-5.48, 3.33, 47.0], [-4.54, 1.7, 45.46], [-5.48, 3.33, 43.92], [-4.54, 1.71, 40.83], [-5.47, 3.33, 39.29], [-4.54, 1.71, 37.75], [-5.47, 3.33, 34.65], [-4.53, 1.71, 33.11], [-5.47, 3.33, 31.57]], "largest_force_eV_per_A": 0.02}, "run_times": ["structure search with the learned potential PET-MAD and D3 (84 atoms): 115 s on 16 vCPUs (AMD EPYC).", "r²SCAN+rVV10 potentials and edges of a bulk crystal in our DFT code, 2 runs (6 to 8 atoms): 7 s each on 16 vCPUs (AMD EPYC, Intel Xeon).", "HSE06 band edges of a bulk crystal in our DFT code, 2 runs (6 to 8 atoms): 7 to 10 s each on 16 vCPUs (AMD EPYC).", "r²SCAN+rVV10 relaxation of a slab in our DFT code, 3 runs (36 to 84 atoms): 45 to 138 s each on 16 vCPUs (AMD EPYC).", "r²SCAN+rVV10 single point of a slab in our DFT code, 3 runs (36 to 84 atoms): 16 to 85 s each on 16 vCPUs (AMD EPYC)."]}